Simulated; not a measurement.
{"formula": "Ba2AuAl7", "space_group": "P4mm", "property": "orbital make-up of the electronic states", "method": {"name": "r²SCAN, with Löwdin's projections of the states", "program": "our DFT code", "known_error": "In our tests on 61 crystals, our DFT code and VASP agreed within 0.05 eV on a centre and 1 point on a share nine times in ten, but another choice of orbitals often changes a share by 10 to 60% of itself, and typically moves a centre by 0.1 eV, or by 0.3 for an early metal's d and 0.7 for a metal's p."}, "notes": ["Our DFT code projects the states on free atoms' orbitals, made orthogonal by Löwdin's method, and our own script averages over energy, so counts and shares are approximate.", "A shell's centre is the mean energy of the middle 80% of its filled states, over all its element's atoms, and its marks are the means around their 10% and 90% points. Its count includes its share of the bonds, so a formally empty shell has one too.", "Energies are from the Fermi level, and states are counted down to −12 eV, or −17 for Ba 5p and Al 3p. A shell may have gaps between its marks, so its centre is a mean and needn't be a level. Weight in a distant band can pull a mark far out, and the centre too.", "Densities of states are of both spins, and are converged to about 5%, except beside narrow peaks and in dips. Those at the Fermi level are averaged over about 0.1 eV, so beside a steep edge they take in its tail.", "The rest of the states lies in shells that aren't named, such as most elements' outer s, or in no orbital, as between the atoms. Most metals' empty p shells aren't projected on, so their neighbours' counts and shares take in part of that weight.", "The empty d shell of Ba is projected on for the shares, and not for the counts.", "The d shell of Ba is wide enough to take in part of the neighbours' states, so its weight at the Fermi level can be too high.", "These states are calculated without spin–orbit coupling, which would split Au 5d and Ba 5p."], "caution": "The crystal's structure or ground state is in some doubt; see the notes after the results.", "values": {"filled_shells": {"Ba 5p": {"electrons_per_atom": 5.9, "centre_eV": -13.29, "lower_mark_eV": -13.5, "upper_mark_eV": -11.9}, "Au 5d": {"electrons_per_atom": 9.6, "centre_eV": -5.24, "lower_mark_eV": -6.0, "upper_mark_eV": -4.1}, "Al 3p": {"electrons_per_atom": 2.4, "centre_eV": -2.78, "lower_mark_eV": -7.3, "upper_mark_eV": -0.5}}, "states_at_the_fermi_level_per_eV_per_atom": 0.33, "mean_states_per_eV_per_atom_in_ranges_from_the_fermi_level": {"−1.5 to 0 eV": 0.49, "−0.3 to 0 eV": 0.38, "0 to 0.3 eV": 0.28, "0 to 1.5 eV": 0.32}, "shares_at_the_fermi_level_percent": {"Al 3p": 59, "Ba 5d": 24, "Au 5d": 2, "the rest": 15}, "states_at_the_fermi_level_per_eV_per_atom_of_its_element": {"Ba 5d": 0.4, "Au 5d": 0.072, "Al 3p": 0.27}}, "structure": {"cell": {"a": 4.529, "c": 11.325}, "sites": [["Ba", "1a", 0, 0, 0], ["Ba", "1b", 0.5, 0.5, 0.4991], ["Au", "1a", 0, 0, 0.3688], ["Al", "1a", 0, 0, 0.6044], ["Al", "1b", 0.5, 0.5, 0.1157], ["Al", "1b", 0.5, 0.5, 0.8749], ["Al", "2c", 0.5, 0, 0.2511], ["Al", "2c", 0.5, 0, 0.7431]], "relaxed_in": "r²SCAN", "starting_structure": "a guess, made by putting other elements into another crystal's structure, and relaxing or resizing it with learned potentials"}, "ground_state": {"method": "r²SCAN", "program": "our DFT code", "energy_above_hull_meV_per_atom": 0, "magnetic_order": "none"}, "notes_on_the_results": {"notes": ["Within 1.5 eV of the Fermi level the density of states, per eV and atom and averaged over about 0.1 eV, is highest (0.63) at −1.05 eV. It stays above half of that from −2.88 to +0.03 eV. Within 1.5 eV of the Fermi level it is lowest (0.19) at +0.70 eV.", "The remaining notes are on the crystal's structure and ground state.", "Learned potentials relaxed some other structures of this formula and put them higher, and DFT didn't calculate them, so one may still be lower."]}, "run_times": {"this_property": ["Our DFT code, r²SCAN single point with density of states, 2 runs (10 atoms, 256 k-points, 1,350-point k-mesh for the density of states): 22 to 39 s each on 16 vCPUs.", "Of these, the runs added for the analysis of the shells used 10 vCPU-minutes.", "Of these, the runs added for the analysis of the Fermi level used 5.9 vCPU-minutes."]}}